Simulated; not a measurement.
{"formula": "Hf5Sn3O", "space_group": "P6_3/mcm", "property": "plasma frequency and Fermi velocity", "method": {"name": "r²SCAN", "program": "The DFT code and BoltzTraP2 26.3.1", "known_error": "In our tests on 28 metals, its plasma frequencies missed the measured ones by 13% in the median and were mostly too high, most of all in the magnets Fe and FeSn, at 1.7 and 2.6 times the measured."}, "notes": ["BoltzTraP2 interpolated the bands from 70 irreducible k-points. The sums over the Fermi surface are at 300 K, without spin–orbit coupling. The plasma frequency is Drude's, unscreened. All electrons are taken to have one mean free path λ, which isn't calculated. Correlations that make electrons heavier are left out."], "structure": {"cell": {"a": 8.35, "c": 5.673}, "sites": [["Hf", "4d", "1/3", "2/3", 0], ["Hf", "6g", 0.234, 0, 0.25], ["Sn", "6g", 0.5995, 0, 0.25], ["O", "2b", 0, 0, 0]], "relaxed_in": "r²SCAN", "starting_structure": "a guess, made by putting other elements into a known structure and scaling its cell"}, "values": {"plasma_frequency_eV": 3.05, "rms_fermi_velocity_1e5_m_per_s": 3.86, "resistivity_times_mean_free_path_1e-16_ohm_m2": 23.0, "lowest_plasma_frequency_eV": 2.35, "highest_plasma_frequency_eV": 4.12, "resistivity_times_mean_free_path_along_best_axis_1e-16_ohm_m2": 14.5, "resistivity_times_mean_free_path_along_worst_axis_1e-16_ohm_m2": 32.6}, "ground_state": {"method": "r²SCAN", "program": "dft", "energy_above_hull_meV_per_atom": 65, "magnetic_order": "none"}, "notes_on_the_results": {"notes": ["The plasma frequency is 2.35 eV in the ab plane and 4.12 along c, with a root mean square of 3.05. On their own k-mesh, these sums have 0.46 states per eV and atom at the Fermi level.", "The resistivity times λ is 32.6 × 10⁻¹⁶ Ω m² in the ab plane and 14.5 along c, with a harmonic mean of 23.0."]}, "run_times": {"this_property": ["r²SCAN single point with band energies, 3 runs (18 atoms, 175 k-points): from 12 s (bands at 35 k-points) to 72 s (bands at 320 k-points) on 16 vCPUs (AMD EPYC), summing to 1.7 min.", "BoltzTraP2, band interpolation and Boltzmann transport, 2 runs (18 atoms, 9 bands): 4 s (35 irreducible k-points) and 4 s (70 irreducible k-points) on 4 vCPUs (AMD EPYC).", "Together these used 28 vCPU-minutes."]}}